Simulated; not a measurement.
{"formula": "Ba2SnTe2S2", "space_group": "P2_1/m", "property": "orbital make-up of the electronic states", "method": {"name": "r²SCAN+rVV10, with Löwdin's projections of the states", "program": "our DFT code", "known_error": "In our tests on 61 crystals, our DFT code and VASP agreed within 0.05 eV on a centre and 1 point on a share nine times in ten, but another choice of orbitals often changes a share by 10 to 60% of itself, and typically moves a centre by 0.1 eV, or by 0.3 for an early metal's d and 0.7 for a metal's p."}, "notes": ["Our DFT code projects the states on free atoms' orbitals, made orthogonal by Löwdin's method, and our own script averages over energy, so counts and shares are approximate.", "A shell's centre is the mean energy of the middle 80% of its filled states, over all its element's atoms, and its marks are the means around their 10% and 90% points. Its count includes its share of the bonds, so a formally empty shell has one too.", "Energies are from the valence-band top, and states are counted down to −17 eV. A shell may have gaps between its marks, so its centre is a mean and needn't be a level. Weight in a distant band can pull a mark far out, and the centre too.", "The shares of the highest filled and the lowest empty state are means over any states that are degenerate with them. Those within 0.3 eV can differ, since a flatter band nearby can outweigh that state.", "The rest of the states lies in shells that aren't named, such as most elements' outer s, or in no orbital, as between the atoms. Most metals' empty p shells aren't projected on, so their neighbours' counts and shares take in part of that weight.", "The empty d shell of Ba is projected on for the shares, and not for the counts.", "The d shell of Ba is wide enough to take in part of the neighbours' states, so its weight in the filled states can be too high.", "These states are calculated without spin–orbit coupling, which would split Ba 5p, Sn 5p and Te 5p.", "The remaining notes are on the crystal's structure and ground state.", "Without spin–orbit coupling, a narrow gap in r²SCAN+rVV10 of a compound of Sb, Te, Hg or Tl can be too wide as well as too narrow."], "structure": {"cell": {"a": 7.555, "b": 7.127, "c": 9.043, "beta": 107.29}, "sites": [["Ba", "2e", 0.1939, 0.25, 0.0459], ["Ba", "2e", 0.2152, 0.25, 0.5581], ["Sn", "2e", 0.7649, 0.25, 0.6876], ["Te", "2e", 0.5903, 0.25, 0.3791], ["Te", "2e", 0.6083, 0.25, 0.921], ["S", "4f", 0.0124, 0.0034, 0.2582]], "relaxed_in": "r²SCAN+rVV10", "starting_structure": "a guess, made by putting other elements into another crystal's structure, and relaxing or resizing it with learned potentials"}, "values": {"filled_shells": {"Ba 5p": {"electrons_per_atom": 6.0, "centre_eV": -12.97, "lower_mark_eV": -13.6, "upper_mark_eV": -12.1}, "Sn 5s": {"electrons_per_atom": 1.3, "centre_eV": -8.28, "lower_mark_eV": -13.2, "upper_mark_eV": -6.2}, "Sn 5p": {"electrons_per_atom": 2.3, "centre_eV": null, "lower_mark_eV": null, "upper_mark_eV": -2.6}, "Te 5s": {"electrons_per_atom": 1.8, "centre_eV": -10.34, "lower_mark_eV": -11.0, "upper_mark_eV": -7.2}, "Te 5p": {"electrons_per_atom": 4.8, "centre_eV": -1.62, "lower_mark_eV": -4.0, "upper_mark_eV": -0.7}, "S 3p": {"electrons_per_atom": 5.0, "centre_eV": -2.42, "lower_mark_eV": -4.4, "upper_mark_eV": -1.2}}, "shares_within_0.3_eV_of_the_valence_band_top_percent": {"Te 5p": 82, "S 3p": 13, "Ba 5d": 2, "Sn 5p": 1, "the rest": 2}, "shares_within_0.3_eV_of_the_conduction_band_bottom_percent": {"Te 5p": 34, "Sn 5s": 22, "Ba 5d": 19, "Sn 5p": 8, "S 3p": 7, "Te 5s": 2, "the rest": 7}, "shares_of_the_highest_filled_state_percent": {"Te 5p": 83, "S 3p": 14, "Ba 5d": 2, "the rest": 2}, "shares_of_the_lowest_empty_state_percent": {"Te 5p": 31, "Ba 5d": 23, "Sn 5s": 21, "Sn 5p": 8, "S 3p": 7, "Te 5s": 2, "the rest": 7}}, "ground_state": {"method": "r²SCAN+rVV10", "program": "our DFT code", "energy_above_hull_meV_per_atom": 0, "magnetic_order": "none"}, "notes_on_the_results": {"notes": ["Part of Sn 5p lies far down, among the s bands, which pull its lower mark down to −12.1 eV, and can pull its centre too, which comes out at −5.25 eV, so neither is given as a value.", "The highest energy at which Ba 5p holds most of the states is −12.18 eV, with no empty range between that and the next filled states."]}, "run_times": {"this_property": ["Our DFT code, r²SCAN+rVV10 single point with density of states, 2 runs (14 atoms, 48 k-points, 448-point k-mesh for the density of states): 46 to 49 s each on 16 vCPUs (AMD EPYC).", "Of these, the runs added for the analysis of the shells (methods run: r²SCAN+rVV10) used 13 vCPU-minutes.", "Of these, the runs added for the analysis of the band edges (methods run: r²SCAN+rVV10) used 12 vCPU-minutes.", "A calculation may also rest on runs that weren't added for it."]}}